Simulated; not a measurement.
{"formula": "Ra2SrPoO6", "space_group": "R-3", "property": "orbital make-up of the electronic states", "method": {"name": "r²SCAN, with Löwdin's projections of the states", "program": "our DFT code", "known_error": "In our tests on 61 crystals, our DFT code and VASP agreed within 0.05 eV on a centre and 1 point on a share nine times in ten, but another choice of orbitals often changes a share by 10 to 60% of itself, and typically moves a centre by 0.1 eV, or by 0.3 for an early metal's d and 0.7 for a metal's p."}, "notes": ["Our DFT code projects the states on free atoms' orbitals, made orthogonal by Löwdin's method, and our own script averages over energy, so counts and shares are approximate.", "A shell's centre is the mean energy of the middle 80% of its filled states, over all its element's atoms, and its marks are the means around their 10% and 90% points. Its count includes its share of the bonds, so a formally empty shell has one too.", "What a shell has below the lowest energy that is counted, as in the 2s bands of N, O and F, is left out, so its count can be short.", "Energies are from the valence-band top, and states are counted down to −12 eV. A shell may have gaps between its marks, so its centre is a mean and needn't be a level. Weight in a distant band can pull a mark far out, and the centre too.", "The shares of the highest filled and the lowest empty state are means over any states that are degenerate with them. Those within 0.3 eV can differ, since a flatter band nearby can outweigh that state.", "The empty d shells of Ra and Sr are projected on for the shares, and not for the counts.", "The d shells of Ra and Sr are wide enough to take in part of the neighbours' states, so their weight in the filled states can be too high.", "These states are calculated without spin–orbit coupling, which would split Po 6p.", "The remaining notes are on the crystal's structure and ground state.", "Nearly all the compounds of Po and Ra from which the hull is built are copies of like elements' compounds, so a missing competing phase is likelier than usual."], "caution": "Some of these results are doubtful; see the notes after them.", "structure": {"cell": {"a": 6.293, "c": 15.25}, "sites": [["Ra", "6c", 0, 0, 0.2509], ["Sr", "3a", 0, 0, 0], ["Po", "3b", 0, 0, 0.5], ["O", "18f", 0.03, 0.4736, 0.244]], "relaxed_in": "r²SCAN", "starting_structure": "a guess, made by putting other elements into another crystal's structure, with its cell estimated from like compounds, by learned potentials and a fit to DFT's volumes"}, "values": {"filled_shells": {"Po 6p": {"electrons_per_atom": 1.3, "centre_eV": -3.92, "lower_mark_eV": -4.2, "upper_mark_eV": -3.7}, "O 2p": {"electrons_per_atom": 5.2, "centre_eV": -1.29, "lower_mark_eV": -3.8, "upper_mark_eV": -0.3}}, "shares_within_0.3_eV_of_the_valence_band_top_percent": {"O 2p": 96, "Ra 6d": 2, "the rest": 2}, "shares_within_0.3_eV_of_the_conduction_band_bottom_percent": {"O 2p": 55, "the rest": 44}, "shares_of_the_highest_filled_state_percent": {"O 2p": 96, "Ra 6d": 2, "the rest": 1}, "shares_of_the_lowest_empty_state_percent": {"O 2p": 51, "the rest": 49}}, "ground_state": {"method": "r²SCAN", "program": "our DFT code", "energy_above_hull_meV_per_atom": 0, "magnetic_order": "none"}, "notes_on_the_results": {"notes": ["The rest of the states lies in shells that aren't named, such as most elements' outer s, or in no orbital, as between the atoms. At the conduction-band bottom it is so large that the named shells are a poor description. Most metals' empty p shells aren't projected on, so their neighbours' counts and shares take in part of that weight.", "The remaining notes are on the crystal's structure and ground state.", "Spin–orbit coupling narrows the gap in r²SCAN little, if at all. In our tests on such compounds of Pb, Bi or Po, that gap was typically 20 to 30% narrower than HSE06's, which may itself be too wide."]}, "run_times": {"this_property": ["Our DFT code, r²SCAN single point with density of states, 2 runs (10 atoms, 5×5×5 k-mesh, 11×11×11 k-mesh for the density of states): 20 to 21 s each on 16 vCPUs (Intel Xeon).", "Of these, the runs added for the analysis of the shells (methods run: r²SCAN) used 5.3 vCPU-minutes.", "Of these, the runs added for the analysis of the band edges (methods run: r²SCAN) used 5.6 vCPU-minutes.", "A calculation may also rest on runs that weren't added for it."]}}